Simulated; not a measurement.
{"material": "R-3 CaPtF₆(12-32) on Pnnm PtO₂(010)", "family": "junctions of semiconductors and insulators", "design": {"substrate": "PtO2", "film": "CaPtF6", "fit": 1}, "method": "One abrupt interface between two stoichiometric slabs in vacuum, at 0 K, with the film strained to the substrate. Indices are on the axes of each space group's standard setting. Each crystal was relaxed beforehand in r²SCAN+rVV10 in VASP. The learned potential PET-MAD ranked its faces and endings, and with D3 chose the arrangement, and but for magnetic metals and some other magnets set the film's thinning and inner displacements and each slab's far face, which DFT holds as they are. r²SCAN+rVV10 in our DFT code (PAW, 480 eV, dipole correction) relaxed up to 6 Å on each side of the interface, and the same atoms of each slab alone, for up to three pairs of endings. The values are those of the pair with the highest work of separation less the cost of its two cuts, which is the potential's less what the bare slabs gain in DFT. Band edges are those of the unstrained bulk crystals in HSE06, plus any spin–orbit shift from r²SCAN in VASP, lined up by the atoms' potentials in each slab's middle, and followed to the interface along any field there.", "check_against_measurements": {"summary": "The valence offsets were compared with published measurements on 103 pairs, whatever face was measured, and the conduction offsets on 40, many of them derived from measured gaps. They were 0.91 and 0.93 eV off (root mean square). Half of the valence offsets were within 0.38 eV, but 19 missed by over 1 eV, and the worst by 3.9 eV. Sorted afterwards, those with a face that is said to be made neutral by a partly filled plane, or with a warning of a field, did no better than predicting no change, and those with a gap of over 6 eV were about 1.2 eV off. The work and the dipole are unchecked. About a fifth of the library was added after this comparison: most of its magnets, ordered alloys and semimetals, every crystal of over 24 atoms, and those with Pr, Nd or a noble gas.", "properties": {"valence offset": {"bar": "missed, with a mean error in a change of 0.92 eV, against a bar of 0.35 and 1.76 for predicting no change", "least_change_taken_as_resolved": "0.95 eV"}, "conduction offset": {"bar": "missed, with a mean error in a change of 0.70 eV, against a bar of 0.35 and 1.42 for predicting no change", "least_change_taken_as_resolved": "0.95 eV"}}}, "known_limit": "Our DFT code often warns that a k-mesh, which is shifted off Γ, lacks the crystal's symmetry. For 107 bulk crystals with that warning, the HSE06 gaps were within 0.1 eV of VASP's. Its effect on the slabs is untested.", "warnings": ["Nothing tests how far the two crystals would react in time, or whether this interface could be grown. Other faces, endings or oxygen contents can give very different values."], "caution": "Some of these results are doubtful; see the notes after them.", "substrate": {"formula": "PtO2", "space_group": "Pnnm", "lattice_lengths_A": [4.501, 4.525, 3.154], "face": "(010)", "cells_in_the_ending": 1, "outer_planes_before_relaxing": "O, Pt at 1.1 Å, O₂ at 2.2 Å (the cut goes through a plane of O₂, and leaves it partly filled, with O)", "on_the_relaxed_bare_face": "each element's outermost atom lies at a depth of 0.0 Å for O and 1.1 Å for Pt", "hse06_gap_eV": 2.11, "r2scan_rvv10_gap_without_spin_orbit_coupling_eV": 0.87, "spin_orbit_coupling_included": true, "bare_ionisation_energy_eV": 8.48, "bare_electron_affinity_eV": 6.37}, "film": {"formula": "CaPtF6", "space_group": "R-3", "lattice_lengths_A": [5.068, 5.068, 14.946], "face": "(12-32)", "cells_in_the_ending": 1, "outer_planes_before_relaxing": "F₂, F at 0.4 Å, CaPt at 1.3 Å, F₂ at 1.7 Å (the cut goes through a plane of F₂, and leaves it partly filled, with F)", "on_the_relaxed_bare_face": "each element's outermost atom lies at a depth of 0.0 Å for F, 1.5 Å for Pt and 1.9 Å for Ca", "note": "The lattice lengths are the unstrained crystal's, and the bare levels the strained film's.", "hse06_gap_eV": 4.65, "r2scan_rvv10_gap_without_spin_orbit_coupling_eV": 3.16, "spin_orbit_coupling_included": true, "bare_ionisation_energy_eV": 9.22, "bare_electron_affinity_eV": 4.57}, "fit": "1 cell of CaPtF₆(12-32) on 5 of PtO₂(010), with [2-201] along [10-2], in 71.0 Å² and 246 atoms; the film is strained by +3.9% and −0.1% in the plane and −0.5% along its normal", "values": {"valence_offset_eV": -1.69, "conduction_offset_eV": 0.84, "work_of_separation_J_per_m2": 0.55, "shortest_distance_across_A": 2.04, "interface_dipole_eV": -0.96, "alignment": "straddling (type I), with the lower conduction edge in PtO₂ and the higher valence edge in PtO₂"}, "standard_errors": {}, "definitions": {"valence_offset_eV": "The film's valence edge less the substrate's.", "conduction_offset_eV": "The film's conduction edge less the substrate's.", "work_of_separation_J_per_m2": "The energy to part the interface into two relaxed slabs, with the film still strained.", "shortest_distance_across_A": "The shortest distance between an atom of the substrate and one of the film.", "interface_dipole_eV": "How far joining raises the film's levels against the substrate's, from where a common vacuum level puts them."}, "search": ["the learned potential PET-MAD, with D3's dispersion, relaxed 32 placings, and has a work of separation of 0.61 J/m² for this one", "PtO₂ ends, before relaxing and in one cell of its face, in O, Pt at 1.1 Å, O₂ at 2.2 Å (the cut goes through a plane of O₂, and leaves it partly filled, with O)", "CaPtF₆ ends, before relaxing and in one cell of its face, in F₂, F at 0.4 Å, CaPt at 1.3 Å, F₂ at 1.7 Å (the cut goes through a plane of F₂, and leaves it partly filled, with F)"], "other_endings": [], "bonding": "shortest distance across 2.04 Å (F–Pt, the film's atom first); contacts within 1.17 times their covalent radii and 0.7 Å of both atoms' shortest: F–Pt 2.8 per nm² at 2.04–2.15 Å, Ca–O 1.4 per nm² at 2.21 Å", "structure": {"cell_A": [[-6.309, 4.501, 0.0], [-3.154, -9.003, 0.0], [0.0, 0.0, 57.6]], "symbols": "O Pt O O Pt O O Pt O O Pt O O Pt O O Pt O O Pt O O Pt O O Pt O O Pt O O Pt O O Pt O O Pt O O Pt O O Pt O O Pt O O Pt O O Pt O O Pt O O Pt O O Pt O O Pt O O Pt O O Pt O O Pt O O Pt O O Pt O O Pt O O Pt O O Pt O O Pt O O Pt O O Pt O O Pt O O Pt O O Pt O O Pt O O Pt O O Pt O O Pt O O Pt O O Pt O O Pt O O Pt O O Pt O O Pt O O Pt O O Pt O O Pt O O Pt O F F F Ca Pt F F F F F F Ca Pt F F F F F F Ca Pt F F F F F F Ca Pt F F F F F F Ca Pt F F F F F F Ca Pt F F F F F F Ca Pt F F F F F F Ca Pt F F F F F F Ca Pt F F F F F F Ca Pt F F F F F F Ca Pt F F F F F F Ca Pt F F F", "substrate_atoms": 150, "positions_from_the_learned_potential_A": [[-6.31, -1.84, 7.2], [-4.73, -2.29, 8.29], [-6.31, -2.89, 9.37], [-4.73, -0.59, 9.34], [-6.31, -4.5, 10.5], [-4.73, -3.87, 11.59], [-6.31, -1.61, 11.67], [-4.73, -2.25, 12.75], [-6.31, -2.88, 13.84], [-4.73, -0.63, 13.93], [-6.31, -4.5, 15.01], [-4.73, -3.87, 16.1], [-6.31, -1.62, 16.19], [-4.73, -2.25, 17.28], [-6.31, -2.88, 18.36], [-4.73, -0.63, 18.45], [-6.31, -4.5, 19.54], [-4.73, -3.87, 20.62], [-6.31, -1.62, 20.72], [-4.73, -2.25, 21.8], [-6.31, -2.88, 22.88], [-4.73, -0.63, 22.98], [-6.31, -4.5, 24.05], [-4.73, -3.85, 25.12], [-6.3, -1.6, 25.22], [-4.72, -2.24, 26.3], [-6.3, -2.83, 27.43], [-4.71, -0.68, 27.5], [-6.3, -4.47, 28.51], [-4.72, -3.98, 29.53], [-6.31, 2.66, 7.2], [-4.73, 2.21, 8.29], [-6.31, 1.61, 9.37], [-7.89, -5.09, 9.34], [-6.31, 0.0, 10.5], [-4.73, 0.63, 11.59], [-6.31, 2.89, 11.67], [-4.73, 2.25, 12.75], [-6.31, 1.62, 13.84], [-7.89, -5.13, 13.93], [-6.31, -0.0, 15.01], [-4.73, 0.63, 16.1], [-6.31, 2.88, 16.19], [-4.73, 2.25, 17.28], [-6.31, 1.62, 18.36], [-7.89, -5.13, 18.45], [-6.31, -0.0, 19.54], [-4.73, 0.63, 20.62], [-6.31, 2.88, 20.72], [-4.73, 2.25, 21.8], [-6.31, 1.62, 22.88], [-7.89, -5.13, 22.98], [-6.31, 0.01, 24.05], [-4.73, 0.66, 25.14], [-6.3, 2.9, 25.24], [-4.74, 2.26, 26.33], [-6.31, 1.65, 27.46], [-7.89, -5.17, 27.52], [-6.32, -0.04, 28.5], [-4.77, 0.58, 29.58], [-3.16, -1.84, 7.2], [-1.58, -2.29, 8.29], [-3.16, -2.89, 9.37], [-1.58, -0.59, 9.34], [-3.16, -4.5, 10.5], [-1.58, -3.87, 11.59], [-3.15, -1.61, 11.67], [-1.58, -2.25, 12.75], [-3.15, -2.88, 13.84], [-1.58, -0.63, 13.93], [-3.15, -4.5, 15.01], [-1.58, -3.87, 16.1], [-3.15, -1.62, 16.19], [-1.58, -2.25, 17.28], [-3.15, -2.88, 18.36], [-1.58, -0.63, 18.45], [-3.15, -4.5, 19.54], [-1.58, -3.87, 20.62], [-3.15, -1.62, 20.72], [-1.58, -2.25, 21.8], [-3.15, -2.88, 22.88], [-1.58, -0.63, 22.98], [-3.16, -4.49, 24.05], [-1.58, -3.83, 25.12], [-3.14, -1.6, 25.23], [-1.57, -2.23, 26.32], [-3.15, -2.86, 27.42], [-1.56, -0.6, 27.46], [-3.17, -4.54, 28.48], [-1.61, -4.15, 29.55], [-6.31, -6.34, 7.2], [-4.73, -6.79, 8.29], [-3.16, 1.61, 9.37], [-4.73, -5.09, 9.34], [-3.16, 0.0, 10.5], [-1.58, 0.63, 11.59], [-6.31, -6.11, 11.67], [-4.73, -6.75, 12.75], [-3.15, 1.62, 13.84], [-4.73, -5.13, 13.93], [-3.15, -0.0, 15.01], [-1.58, 0.63, 16.1], [-6.31, -6.12, 16.19], [-4.73, -6.75, 17.28], [-3.15, 1.62, 18.36], [-4.73, -5.13, 18.45], [-3.15, -0.0, 19.54], [-1.58, 0.63, 20.62], [-6.31, -6.12, 20.72], [-4.73, -6.75, 21.8], [-3.15, 1.62, 22.88], [-4.73, -5.13, 22.98], [-3.15, 0.01, 24.05], [-1.58, 0.65, 25.12], [-6.32, -6.11, 25.23], [-4.74, -6.75, 26.29], [-3.17, 1.65, 27.45], [-4.75, -5.18, 27.45], [-3.12, 0.01, 28.55], [-1.56, 0.88, 29.42], [-3.16, -6.34, 7.2], [-7.89, -2.29, 8.29], [-3.16, -7.39, 9.37], [-7.89, -0.59, 9.34], [-3.16, -9.0, 10.5], [-7.89, -3.87, 11.59], [-3.15, -6.11, 11.67], [-7.89, -2.25, 12.75], [-3.15, -7.38, 13.84], [-7.89, -0.63, 13.93], [0.0, 0.0, 15.01], [-7.89, -3.87, 16.1], [-3.15, -6.12, 16.19], [-7.89, -2.25, 17.28], [-3.15, -7.38, 18.36], [-7.89, -0.63, 18.45], [0.0, 0.0, 19.54], [-7.89, -3.87, 20.62], [-3.15, -6.12, 20.72], [-7.89, -2.25, 21.8], [-3.15, -7.38, 22.88], [-7.89, -0.63, 22.98], [-3.15, -9.0, 24.05], [-7.88, -3.87, 25.13], [-3.16, -6.11, 25.21], [-7.88, -2.24, 26.27], [-3.13, -7.34, 27.37], [-7.89, -0.65, 27.4], [-3.14, -8.9, 28.54], [-7.83, -3.74, 29.51], [-3.57, 2.37, 50.4], [-5.77, 0.72, 49.55], [-6.04, 3.47, 49.59], [-1.53, -0.36, 48.41], [-4.72, 2.23, 48.89], [-2.36, -2.42, 48.79], [-4.6, -4.1, 48.04], [-4.88, -1.42, 48.04], [-3.36, 0.99, 48.21], [-6.91, -5.32, 48.02], [-5.99, 2.07, 47.38], [-6.61, -0.12, 47.46], [-3.61, -2.67, 47.28], [-7.64, -2.12, 47.09], [-3.17, -8.71, 46.99], [-4.06, -6.25, 46.6], [-2.29, -3.91, 46.58], [-2.56, -1.16, 46.46], [-4.83, -2.91, 45.81], [-5.83, -5.0, 45.99], [-2.64, -7.29, 45.8], [-3.73, 2.02, 45.45], [-5.65, -0.04, 45.41], [-6.42, 2.58, 44.91], [-7.55, -3.89, 45.03], [-2.1, -5.85, 44.62], [-3.97, -7.95, 44.56], [-1.92, -0.87, 44.2], [-5.08, 1.38, 44.2], [-2.98, -2.87, 43.86], [-4.89, -4.97, 43.77], [-5.61, -2.35, 43.39], [-3.77, 0.19, 43.39], [-4.49, 2.82, 43.02], [-6.39, 0.72, 42.92], [-7.45, -1.28, 42.59], [-4.3, -3.53, 42.59], [-8.51, -3.28, 42.25], [-0.96, -0.88, 42.15], [-4.83, -7.26, 41.78], [-2.99, -4.72, 41.78], [-3.71, -2.1, 41.41], [-5.62, -4.2, 41.31], [-6.67, -6.2, 40.98], [-3.52, -8.45, 40.98], [-4.58, 0.81, 40.64], [-6.49, -1.29, 40.54], [-7.21, 1.33, 40.17], [-8.52, -5.13, 40.17], [-2.93, -7.01, 39.8], [-1.69, -0.11, 39.7], [-2.74, -2.11, 39.37], [-5.9, 0.14, 39.36], [-3.81, -4.1, 39.02], [-5.71, -6.21, 38.93], [-6.43, -3.59, 38.56], [-4.59, -1.05, 38.56], [-5.31, 1.58, 38.19], [-7.22, -0.52, 38.09], [-8.27, -2.52, 37.75], [-5.12, -4.77, 37.75], [-9.34, -4.52, 37.41], [-1.78, -2.12, 37.32], [-2.5, 0.5, 36.95], [-3.81, -5.96, 36.95], [-4.53, -3.33, 36.57], [-6.44, -5.43, 36.48], [-4.32, 1.55, 36.1], [-1.2, -0.68, 36.18], [-5.41, -0.49, 36.04], [-7.65, -2.32, 35.46], [-1.63, -4.09, 35.28], [-6.11, 2.71, 35.39], [-3.83, -8.19, 35.03], [-2.59, -1.27, 34.96], [-3.57, -3.27, 34.45], [-6.65, -0.87, 34.6], [-4.36, -5.46, 34.49], [-3.42, 1.86, 33.71], [-6.9, -4.52, 33.61], [-5.4, -2.14, 33.86], [-5.63, 0.52, 33.73], [-7.87, -1.24, 33.11], [-8.77, -3.33, 33.39], [-5.48, -5.67, 32.93], [-0.33, -0.91, 32.78], [-3.0, -1.99, 32.56], [-2.64, 0.26, 31.6], [-4.07, -6.82, 32.22], [-4.44, -4.18, 32.32], [-6.63, -5.92, 31.34], [-4.7, 1.21, 31.77], [-1.62, -1.39, 31.4], [-6.97, 1.41, 31.55], [-6.37, 3.31, 30.1], [-2.87, -1.64, 29.84]], "relaxed_positions_A": [[-6.31, -1.84, 7.2], [-4.73, -2.29, 8.29], [-6.31, -2.89, 9.37], [-4.73, -0.59, 9.34], [-6.31, -4.5, 10.5], [-4.73, -3.87, 11.59], [-6.31, -1.61, 11.67], [-4.73, -2.25, 12.75], [-6.31, -2.88, 13.84], [-4.73, -0.63, 13.93], [-6.31, -4.5, 15.01], [-4.73, -3.87, 16.1], [-6.31, -1.62, 16.19], [-4.73, -2.25, 17.28], [-6.31, -2.88, 18.36], [-4.73, -0.63, 18.45], [-6.31, -4.5, 19.54], [-4.73, -3.87, 20.62], [-6.31, -1.62, 20.72], [-4.73, -2.25, 21.8], [-6.31, -2.88, 22.88], [-4.73, -0.63, 22.98], [-6.31, -4.5, 24.05], [-4.73, -3.85, 25.12], [-6.31, -1.61, 25.22], [-4.73, -2.23, 26.3], [-6.32, -2.82, 27.42], [-4.73, -0.64, 27.48], [-6.32, -4.47, 28.54], [-4.73, -4.1, 29.63], [-6.31, 2.66, 7.2], [-4.73, 2.21, 8.29], [-6.31, 1.61, 9.37], [-7.89, -5.09, 9.34], [-6.31, 0.0, 10.5], [-4.73, 0.63, 11.59], [-6.31, 2.89, 11.67], [-4.73, 2.25, 12.75], [-6.31, 1.62, 13.84], [-7.89, -5.13, 13.93], [-6.31, 0.0, 15.01], [-4.73, 0.63, 16.1], [-6.31, 2.88, 16.19], [-4.73, 2.25, 17.28], [-6.31, 1.62, 18.36], [-7.89, -5.13, 18.45], [-6.31, 0.0, 19.54], [-4.73, 0.63, 20.62], [-6.31, 2.88, 20.72], [-4.73, 2.25, 21.8], [-6.31, 1.62, 22.88], [-7.89, -5.13, 22.98], [-6.31, 0.01, 24.05], [-4.73, 0.65, 25.13], [-6.3, 2.9, 25.24], [-4.74, 2.27, 26.33], [-6.31, 1.67, 27.44], [-7.9, -5.13, 27.5], [-6.37, -0.03, 28.51], [-4.78, 0.54, 29.62], [-3.16, -1.84, 7.2], [-1.58, -2.29, 8.29], [-3.16, -2.89, 9.37], [-1.58, -0.59, 9.34], [-3.16, -4.5, 10.5], [-1.58, -3.87, 11.59], [-3.15, -1.61, 11.67], [-1.58, -2.25, 12.75], [-3.15, -2.88, 13.84], [-1.58, -0.63, 13.93], [-3.15, -4.5, 15.01], [-1.58, -3.87, 16.1], [-3.15, -1.62, 16.19], [-1.58, -2.25, 17.28], [-3.15, -2.88, 18.36], [-1.58, -0.63, 18.45], [-3.15, -4.5, 19.54], [-1.58, -3.87, 20.62], [-3.15, -1.62, 20.72], [-1.58, -2.25, 21.8], [-3.15, -2.88, 22.88], [-1.58, -0.63, 22.98], [-3.16, -4.5, 24.05], [-1.58, -3.84, 25.11], [-3.15, -1.6, 25.24], [-1.58, -2.22, 26.32], [-3.16, -2.85, 27.41], [-1.57, -0.58, 27.46], [-3.19, -4.55, 28.51], [-1.63, -4.19, 29.61], [-6.31, -6.34, 7.2], [-4.73, -6.79, 8.29], [-3.16, 1.61, 9.37], [-4.73, -5.09, 9.34], [-3.16, 0.0, 10.5], [-1.58, 0.63, 11.59], [-6.31, -6.11, 11.67], [-4.73, -6.75, 12.75], [-3.15, 1.62, 13.84], [-4.73, -5.13, 13.93], [-3.15, 0.0, 15.01], [-1.58, 0.63, 16.1], [-6.31, -6.12, 16.19], [-4.73, -6.75, 17.28], [-3.15, 1.62, 18.36], [-4.73, -5.13, 18.45], [-3.15, 0.0, 19.54], [-1.58, 0.63, 20.62], [-6.31, -6.12, 20.72], [-4.73, -6.75, 21.8], [-3.15, 1.62, 22.88], [-4.73, -5.13, 22.98], [-3.16, 0.0, 24.06], [-1.58, 0.63, 25.12], [-6.32, -6.12, 25.24], [-4.75, -6.75, 26.31], [-3.18, 1.65, 27.46], [-4.77, -5.13, 27.44], [-3.14, 0.01, 28.55], [-1.56, 0.83, 29.48], [-3.16, -6.34, 7.2], [-7.89, -2.29, 8.29], [-3.16, -7.39, 9.37], [-7.89, -0.59, 9.34], [-3.16, -9.0, 10.5], [-7.89, -3.87, 11.59], [-3.15, -6.11, 11.67], [-7.89, -2.25, 12.75], [-3.15, -7.38, 13.84], [-7.89, -0.63, 13.93], [0.0, 0.0, 15.01], [-7.89, -3.87, 16.1], [-3.15, -6.12, 16.19], [-7.89, -2.25, 17.28], [-3.15, -7.38, 18.36], [-7.89, -0.63, 18.45], [0.0, 0.0, 19.54], [-7.89, -3.87, 20.62], [-3.15, -6.12, 20.72], [-7.89, -2.25, 21.8], [-3.15, -7.38, 22.88], [-7.89, -0.63, 22.98], [-3.15, -9.0, 24.05], [-7.88, -3.87, 25.13], [-3.17, -6.12, 25.22], [-7.89, -2.24, 26.28], [-3.14, -7.34, 27.4], [-7.91, -0.61, 27.39], [-3.16, -8.91, 28.55], [-7.87, -3.81, 29.6], [-3.49, 2.41, 50.39], [-5.69, 0.75, 49.54], [-5.97, 3.5, 49.58], [-1.45, -0.33, 48.4], [-4.64, 2.26, 48.87], [-2.29, -2.39, 48.77], [-4.52, -4.06, 48.03], [-4.8, -1.39, 48.03], [-3.28, 1.02, 48.2], [-6.83, -5.29, 48.0], [-5.91, 2.1, 47.37], [-6.53, -0.08, 47.45], [-3.53, -2.64, 47.27], [-7.56, -2.09, 47.08], [-3.09, -8.68, 46.98], [-3.98, -6.21, 46.59], [-2.21, -3.87, 46.57], [-2.48, -1.12, 46.45], [-4.75, -2.88, 45.8], [-5.75, -4.96, 45.98], [-2.56, -7.25, 45.79], [-3.65, 2.05, 45.44], [-5.57, -0.0, 45.4], [-6.34, 2.61, 44.9], [-7.47, -3.86, 45.02], [-2.02, -5.82, 44.6], [-3.89, -7.91, 44.54], [-1.84, -0.84, 44.19], [-5.0, 1.41, 44.18], [-2.9, -2.83, 43.84], [-4.81, -4.94, 43.75], [-5.53, -2.32, 43.38], [-3.69, 0.23, 43.38], [-4.41, 2.85, 43.01], [-6.32, 0.75, 42.91], [-7.37, -1.25, 42.57], [-4.22, -3.5, 42.57], [-8.44, -3.25, 42.23], [-0.88, -0.85, 42.14], [-4.75, -7.23, 41.77], [-2.91, -4.69, 41.77], [-3.63, -2.06, 41.39], [-5.54, -4.16, 41.3], [-6.6, -6.16, 40.96], [-3.44, -8.41, 40.96], [-4.5, 0.84, 40.62], [-6.41, -1.26, 40.53], [-7.13, 1.36, 40.16], [-8.44, -5.1, 40.16], [-2.85, -6.98, 39.78], [-1.61, -0.07, 39.69], [-2.66, -2.07, 39.35], [-5.82, 0.18, 39.35], [-3.73, -4.07, 39.01], [-5.64, -6.17, 38.92], [-6.35, -3.55, 38.55], [-4.51, -1.01, 38.55], [-5.23, 1.61, 38.17], [-7.14, -0.48, 38.08], [-8.19, -2.49, 37.74], [-5.04, -4.74, 37.74], [-9.26, -4.48, 37.4], [-1.7, -2.08, 37.31], [-2.42, 0.54, 36.94], [-3.73, -5.92, 36.94], [-4.45, -3.3, 36.56], [-6.36, -5.4, 36.47], [-4.24, 1.58, 36.06], [-1.12, -0.64, 36.16], [-5.35, -0.44, 36.03], [-7.58, -2.29, 35.53], [-1.58, -4.07, 35.28], [-6.05, 2.72, 35.38], [-3.71, -8.19, 35.0], [-2.5, -1.23, 34.95], [-3.5, -3.25, 34.42], [-6.61, -0.86, 34.62], [-4.33, -5.42, 34.54], [-3.42, 1.88, 33.81], [-6.9, -4.48, 33.76], [-5.38, -2.15, 33.92], [-5.61, 0.51, 33.7], [-7.84, -1.28, 33.17], [-8.76, -3.38, 33.19], [-5.51, -5.64, 33.03], [-0.35, -0.89, 32.75], [-3.03, -1.98, 32.58], [-2.67, 0.25, 31.61], [-4.13, -6.78, 32.29], [-4.49, -4.15, 32.39], [-6.7, -5.84, 31.5], [-4.73, 1.23, 31.72], [-1.65, -1.4, 31.38], [-7.01, 1.42, 31.6], [-6.43, 3.22, 30.05], [-2.91, -1.67, 29.86]], "largest_force_eV_per_A": 0.043}, "notes_on_the_results": {"warnings": ["Alone, the slab of PtO₂ has states deep in its gap, as a face that isn't fully reconstructed does. Its bare levels, the dipole and the work may therefore be far from a real surface's, and so may the line-up where the crystals hardly bond.", "CaPtF₆'s bare levels, and so the dipole, are those of its partly filled plane, and may be far from a real surface's. So may the line-up, where the crystals hardly bond.", "The joined cell has next to no gap in r²SCAN, so the offsets depend on how the states there are filled.", "The joined cell has rearranged, moving an atom of F in CaPtF₆ by 1.5 Å, and another search could end elsewhere.", "Alone, the slab of CaPtF₆ has rearranged, moving an atom of F by 1.3 Å. Its bare levels are that slab's, and the work is measured against it."]}, "run_times": ["structure search with the learned potential PET-MAD and D3 (246 atoms): 930 s on 16 vCPUs (Intel Xeon).", "r²SCAN+rVV10 potentials and edges of a bulk crystal in our DFT code, 2 runs (6 to 8 atoms): 5 to 10 s each on 16 vCPUs (AMD EPYC, Intel Xeon).", "HSE06 band edges of a bulk crystal in our DFT code, 2 runs (6 to 8 atoms): 6 to 7 s each on 16 vCPUs (AMD EPYC).", "r²SCAN+rVV10 relaxation of a slab in our DFT code, 3 runs (96 to 246 atoms): 83 to 1,712 s each on 16 vCPUs (Intel Xeon).", "r²SCAN+rVV10 single point of a slab in our DFT code, 3 runs (96 to 246 atoms): 75 to 687 s each on 16 vCPUs (Intel Xeon)."]}